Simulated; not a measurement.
{"series": "Local modes of Al_Hf–H_i(-2) across hosts", "what_changes": "the host", "about": "These values are gathered from the members' own records, and the series may have further members that aren't given here. A pair of members is compared in the methods that have both. The methods disagree on it if two put it in opposite orders, each by more than any stated margin, and it's otherwise too close to tell if one is within that margin. Signs are counted likewise. A percentage is null where the mean size is within the margin. Agreement between methods doesn't show that they're right.", "quantities": [{"quantity": "the harmonic wavenumber of the highest local vibrational mode of the defect's light atoms and their neighbours, in cm⁻¹", "methods_and_checks": ["Plane-wave PAW DFT in VASP, by finite displacements, in cells of 64 to 224 sites. Each method relaxes the defect itself, on one fixed lattice. A mode counts as local only outside the host's phonon bands, so a defect with none may still vibrate faster than one whose mode lies in a gap between them. Another method's value is for the mode that is highest in r²SCAN, though it may not be that method's own highest. It's r²SCAN's value times their ratio, which may be from a smaller cell or fewer k-points. A small v is a vacancy. For modes of H, r²SCAN passed a check against 43 measured lines, mostly stretches, in Si, Ge, III–V and II–VI compounds and oxides. Taking the anharmonic fundamental where one is given, it was 3.3% off on average and 12% at worst, and its changes between defects in one host were 15% off, with the right sign in all 61 that were over 3%. Ten of those stretches have only a harmonic value, which was 5% too high on average. With the same anharmonic shifts, HSE06 was about 4% off (mostly too high), PBEsol 6% (mostly too low) and RPBE 3%."], "members": [{"member": "Hf₀.₅Zr₀.₅O₂ in hafnia's polar orthorhombic form, with Hf and Zr in alternate (001) planes", "note": "In r²SCAN it lies 98% above the host's phonon bands. The light atom with the largest share is H (98%), which is nearest to Zr at 1.97 Å and O at 2.11 Å.", "r²SCAN": 1550.0, "HSE06": 1536.0, "PBEsol": 1490.0, "RPBE": 1541.0}, {"member": "monoclinic HfO₂", "note": "In r²SCAN it lies 72% above the host's phonon bands. The light atom with the largest share is H (97%), which is nearest to Hf at 2.06 Å and Hf at 2.10 Å.", "r²SCAN": 1408.0, "HSE06": 1406.0, "PBEsol": 1349.0, "RPBE": 1389.0}, {"member": "polar orthorhombic HfO₂", "note": "In r²SCAN it lies 100% above the host's phonon bands. The light atom with the largest share is H (98%), which is nearest to Hf at 1.97 Å and O at 2.11 Å.", "r²SCAN": 1570.0, "HSE06": 1553.0, "PBEsol": 1512.0, "RPBE": 1571.0}], "agreement": {"margin": 10.0, "all methods": {"on_each_member's_sign": {"agree": 3, "disagree": 0}, "on_each_pair's_order": {"agree": 3, "disagree": 0}}, "HSE06 against r²SCAN": {"on_each_member's_sign": {"agree": 3, "disagree": 0}, "on_each_pair's_order": {"agree": 3, "disagree": 0}, "mean_difference": -11.0, "mean_absolute_difference_as_percent_of_the_mean_size": 0.7, "mean_absolute_difference_in_changes_between_members_as_percent_of_their_mean_size": 9.3}, "PBEsol against r²SCAN": {"on_each_member's_sign": {"agree": 3, "disagree": 0}, "on_each_pair's_order": {"agree": 3, "disagree": 0}, "mean_difference": -59.0, "mean_absolute_difference_as_percent_of_the_mean_size": 3.9, "mean_absolute_difference_in_changes_between_members_as_percent_of_their_mean_size": 1.2}, "RPBE against r²SCAN": {"on_each_member's_sign": {"agree": 3, "disagree": 0}, "on_each_pair's_order": {"agree": 3, "disagree": 0}, "mean_difference": -9.0, "mean_absolute_difference_as_percent_of_the_mean_size": 0.6, "mean_absolute_difference_in_changes_between_members_as_percent_of_their_mean_size": 12.3}}}]}